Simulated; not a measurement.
{"series": "Single impacts of O on bare W(110), along the normal, aimed at a point 0.1 Å from the highest W atom", "what_changes": "the impact's energy", "about": "These values are gathered from the members' own records, and the series may have further members that aren't given here. A pair of members is compared in the methods that have both. The methods disagree on it if two put it in opposite orders, each by more than any stated margin, and it's otherwise too close to tell if one is within that margin. Signs are counted likewise. A percentage is null where the mean size is within the margin. Agreement between methods doesn't show that they're right.", "quantities": [{"quantity": "the share of its energy that the projectile takes away, in %", "methods_and_checks": ["Each value is from one trajectory of a neutral atom into a slab at rest, by Born–Oppenheimer dynamics in VASP in the functional that is named. It hasn't been checked against measurements. The periodic cells are small, which can change what leaves and the damage. Such cells were tested against much larger ones with Ar, on a learned potential. Where either cell lost an atom off its top, both lost as many in about 70%. The counts of broken bonds differed by 28% of their mean. Bonds are judged by distance."], "members": [{"member": "5 eV", "note": "In r²SCAN: The O is reflected, and keeps 4.19 eV (83.8% of its energy). Nothing else leaves within 110 fs. No bond is left broken or new. Its own record lists a doubt.", "r²SCAN": 83.8}, {"member": "25 eV", "note": "In r²SCAN: The O is reflected, and keeps 19.24 eV (77.0% of its energy). Nothing else leaves within 141 fs. No bond is left broken or new. Its own record lists a doubt.", "r²SCAN": 77.0}]}, {"quantity": "the projectile's greatest depth beneath the host's highest atom, in Å", "methods_and_checks": ["Each value is from one trajectory of a neutral atom into a slab at rest, by Born–Oppenheimer dynamics in VASP in the functional that is named. It hasn't been checked against measurements."], "members": [{"member": "5 eV", "note": "Its own record lists a doubt.", "r²SCAN": -1.34}, {"member": "25 eV", "note": "Its own record lists a doubt.", "r²SCAN": -1.13}]}, {"quantity": "the greatest kinetic energy of any of the slab's atoms, in eV", "methods_and_checks": ["Each value is from one trajectory of a neutral atom into a slab at rest, by Born–Oppenheimer dynamics in VASP in the functional that is named. It hasn't been checked against measurements."], "members": [{"member": "5 eV", "note": "Its own record lists a doubt.", "r²SCAN": 1.27}, {"member": "25 eV", "note": "Its own record lists a doubt.", "r²SCAN": 6.55}]}, {"quantity": "the potential energy at the step with the greatest force on the projectile, in eV", "methods_and_checks": ["Single points in VASP on structures from one r²SCAN trajectory for each member, counted from the slab at rest and the projectile far away. All the methods share those structures, and what an impact leaves is partly chance, so their agreement doesn't make a jump between members a trend. No such energy has been checked against a measurement."], "members": [{"member": "5 eV", "note": "Its own record lists a doubt.", "r²SCAN": 4.78, "r²SCAN+rVV10": 4.7, "PBEsol": 4.12, "RPBE": 5.43}, {"member": "25 eV", "note": "Its own record lists a doubt.", "r²SCAN": 23.57, "r²SCAN+rVV10": 23.48, "PBEsol": 22.89, "RPBE": 24.51}], "agreement": {"margin": 0.2, "all methods": {"on_each_member's_sign": {"agree": 2, "disagree": 0}, "on_each_pair's_order": {"agree": 1, "disagree": 0}}, "r²SCAN+rVV10 against r²SCAN": {"on_each_member's_sign": {"agree": 2, "disagree": 0}, "on_each_pair's_order": {"agree": 1, "disagree": 0}, "mean_difference": -0.085, "mean_absolute_difference_as_percent_of_the_mean_size": 0.6, "mean_absolute_difference_in_changes_between_members_as_percent_of_their_mean_size": 0.1}, "PBEsol against r²SCAN": {"on_each_member's_sign": {"agree": 2, "disagree": 0}, "on_each_pair's_order": {"agree": 1, "disagree": 0}, "mean_difference": -0.67, "mean_absolute_difference_as_percent_of_the_mean_size": 4.7, "mean_absolute_difference_in_changes_between_members_as_percent_of_their_mean_size": 0.1}, "RPBE against r²SCAN": {"on_each_member's_sign": {"agree": 2, "disagree": 0}, "on_each_pair's_order": {"agree": 1, "disagree": 0}, "mean_difference": 0.795, "mean_absolute_difference_as_percent_of_the_mean_size": 5.6, "mean_absolute_difference_in_changes_between_members_as_percent_of_their_mean_size": 1.5}}}]}